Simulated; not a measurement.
{"formula": "BaPd3S4", "space_group": "Pm-3n", "property": "plasma frequency and Fermi velocity", "method": {"name": "r²SCAN", "program": "The DFT code and BoltzTraP2 26.3.1", "known_error": "In our tests on 28 metals, its plasma frequencies missed the measured ones by 13% in the median and were mostly too high, most of all in the magnets Fe and FeSn, at 1.7 and 2.6 times the measured."}, "notes": ["BoltzTraP2 interpolated the bands from 85 irreducible k-points. The sums over the Fermi surface are at 300 K, without spin–orbit coupling. The plasma frequency is Drude's, unscreened. All electrons are taken to have one mean free path λ, which isn't calculated. Correlations that make electrons heavier are left out."], "caution": "Some of these results are doubtful; see the notes after them.", "structure": {"cell": {"a": 6.86}, "sites": [["Ba", "2a", 0, 0, 0], ["Pd", "6c", 0.25, 0, 0.5], ["S", "8e", 0.25, 0.25, 0.25]], "relaxed_in": "r²SCAN", "starting_structure": "a guess, made by putting other elements into a known structure and scaling its cell"}, "values": {"plasma_frequency_eV": 1.18, "rms_fermi_velocity_1e5_m_per_s": 2.87, "resistivity_times_mean_free_path_1e-16_ohm_m2": 110}, "ground_state": {"method": "r²SCAN", "program": "dft", "energy_above_hull_meV_per_atom": 119, "magnetic_order": "none"}, "notes_on_the_results": {"notes": ["On their own k-mesh, these sums have 0.13 states per eV and atom at the Fermi level.", "In this method it has few carriers, whose number rests on a slight overlap of the bands, so these figures are only rough."]}, "run_times": {"this_property": ["r²SCAN single point with band energies, 2 runs (16 atoms, 128 k-points, bands at 19 k-points): 13 to 14 s each on 4 vCPUs (AMD EPYC).", "r²SCAN single point with band energies, 6 runs (16 atoms, 128 k-points): from 7 s (bands at 40 k-points) to 32 s (bands at 320 k-points) on 16 vCPUs, summing to 90 s.", "BoltzTraP2, band interpolation and Boltzmann transport, 3 runs (16 atoms, 10 bands): from 3 s (19 irreducible k-points) to 3 s (85 irreducible k-points) on 4 vCPUs (AMD EPYC), summing to 9 s.", "Together these used 26 vCPU-minutes."]}}